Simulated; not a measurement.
{"series": "Paramagnetic As on a site of O, at the charge 0, with S = 1/2", "what_changes": "the host or the site, and with them perhaps the atom that holds the spin", "about": "These values are gathered from the members' own records, and the series may have further members that aren't given here. A pair of members is compared in the methods that have both. The methods disagree on it if two put it in opposite orders, each by more than any stated margin, and it's otherwise too close to tell if one is within that margin. Signs are counted likewise. A percentage is null where the mean size is within the margin. Agreement between methods doesn't show that they're right.", "quantities": [{"quantity": "the isotropic hyperfine coupling of ⁷⁵As, in MHz", "methods_and_checks": ["These are calculated by DFT in VASP, in HSE06, a dielectric-dependent PBE0, r²SCAN and PBEsol, all at HSE06's static structure, with no spin–orbit coupling. Even in the hybrids, a small isotropic part can be off by tens of per cent or more for that reason, as each record's tests on radicals show. Each cell has one k-point. For the same spin density a coupling goes as 1/S. Against measured couplings, HSE06's median error in size was 7% for nuclei other than transition-metal guests' own, which passed our check, and 39% for those, which missed it: d³ and d⁵ ions were too small, and the d⁷ and d⁸ ions of Co, Ni and Cu too large."], "members": [{"member": "As_O(0) in monoclinic HfO₂", "note": "on site 2 of O's 2 kinds (3 Hf at a mean 2.08 Å in the crystal); never the lowest charge", "HSE06": 34.4, "DD-PBE0": 18.9, "r²SCAN": 34.0}, {"member": "As_O(0) in monoclinic ZrO₂", "note": "on site 2 of O's 2 kinds (3 Zr at a mean 2.09 Å in the crystal); a small coupling of Zr is rough; never the lowest charge", "HSE06": 23.0, "DD-PBE0": 5.88, "r²SCAN": 18.6}, {"member": "As_O(0) in wurtzite ZnO", "HSE06": -70.1, "DD-PBE0": -80.9, "r²SCAN": -42.5}, {"member": "As_O(0) in α-Al₂O₃", "HSE06": 3.35, "DD-PBE0": -2.68, "r²SCAN": 13.5}, {"member": "As_O(0) in β-Ga₂O₃", "note": "on site 1 of O's 3 kinds (3 Ga at a mean 1.91 Å in the crystal); never the lowest charge", "HSE06": 272.0, "DD-PBE0": 264.0, "r²SCAN": 255.0, "PBEsol": 241.0}]}, {"quantity": "the net spin in the space that is nearer to the guest than to any other atom, in electrons", "methods_and_checks": ["These are calculated by DFT in VASP, in HSE06, a dielectric-dependent PBE0, r²SCAN and PBEsol, all at HSE06's static structure, with no spin–orbit coupling. Even in the hybrids, a small isotropic part can be off by tens of per cent or more for that reason, as each record's tests on radicals show. Each cell has one k-point. For the same spin density a coupling goes as 1/S. Against measured couplings, HSE06's median error in size was 7% for nuclei other than transition-metal guests' own, which passed our check, and 39% for those, which missed it: d³ and d⁵ ions were too small, and the d⁷ and d⁸ ions of Co, Ni and Cu too large."], "members": [{"member": "As_O(0) in monoclinic HfO₂", "note": "on site 2 of O's 2 kinds (3 Hf at a mean 2.08 Å in the crystal); never the lowest charge", "HSE06": 0.573, "DD-PBE0": 0.567, "r²SCAN": 0.559, "PBEsol": 0.514}, {"member": "As_O(0) in monoclinic ZrO₂", "note": "on site 2 of O's 2 kinds (3 Zr at a mean 2.09 Å in the crystal); a small coupling of Zr is rough; never the lowest charge", "HSE06": 0.565, "DD-PBE0": 0.556, "r²SCAN": 0.55, "PBEsol": 0.503}, {"member": "As_O(0) in wurtzite ZnO", "HSE06": 0.533, "DD-PBE0": 0.528, "r²SCAN": 0.488, "PBEsol": 0.44}, {"member": "As_O(0) in α-Al₂O₃", "HSE06": 0.595, "DD-PBE0": 0.603, "r²SCAN": 0.59, "PBEsol": 0.552}, {"member": "As_O(0) in β-Ga₂O₃", "note": "on site 1 of O's 3 kinds (3 Ga at a mean 1.91 Å in the crystal); never the lowest charge", "HSE06": 0.604, "DD-PBE0": 0.606, "r²SCAN": 0.587, "PBEsol": 0.535}], "agreement": {"margin": 0.02, "all methods": {"on_each_member's_sign": {"agree": 5, "disagree": 0}, "on_each_pair's_order": {"agree": 8, "disagree": 0, "too_close_to_tell": 2}}, "DD-PBE0 against HSE06": {"on_each_member's_sign": {"agree": 5, "disagree": 0}, "on_each_pair's_order": {"agree": 8, "disagree": 0, "too_close_to_tell": 2}, "mean_difference": -0.002, "mean_absolute_difference_as_percent_of_the_mean_size": 1.0, "mean_absolute_difference_in_changes_between_members_as_percent_of_their_mean_size": 24.4}, "r²SCAN against HSE06": {"on_each_member's_sign": {"agree": 5, "disagree": 0}, "on_each_pair's_order": {"agree": 8, "disagree": 0, "too_close_to_tell": 2}, "mean_difference": -0.0192, "mean_absolute_difference_as_percent_of_the_mean_size": 3.3, "mean_absolute_difference_in_changes_between_members_as_percent_of_their_mean_size": 48.3}, "PBEsol against HSE06": {"on_each_member's_sign": {"agree": 5, "disagree": 0}, "on_each_pair's_order": {"agree": 8, "disagree": 0, "too_close_to_tell": 2}, "mean_difference": -0.0652, "mean_absolute_difference_as_percent_of_the_mean_size": 11.4, "mean_absolute_difference_in_changes_between_members_as_percent_of_their_mean_size": 64.0}}}]}